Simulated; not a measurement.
{"formula": "La8CuGe5", "space_group": "I-4", "property": "magnetic ground state among collinear orders", "method": {"name": "r²SCAN", "program": "dft", "known_error": "On metals with no moment on V to Ni or in an f shell in our tests, it told rightly whether a magnet has a net moment or is an antiferromagnet in 4 of 7, gave moments to 7 of 18 that have no magnetic order, and made weak magnets' moments several times too large. Its competing phases and elements may have used any of our builds. Put on one zero, their energies agreed within 0.13 meV per atom in nine of ten, but about one magnetic run in fifty ended in another state."}, "values": {"magnetic_order": "none", "kind_of_order_is_decided_in_this_method": true, "net_moment_μB_per_formula_unit": 0.0}, "structure": {"cell": {"a": 9.275, "c": 9.496}, "sites": [["La", "8g", 0.0676, 0.3152, 0.9424], ["La", "8g", 0.0724, 0.1856, 0.3146], ["Cu", "2a", 0, 0, 0], ["Ge", "2c", 0, 0.5, 0.25], ["Ge", "8g", 0.1244, 0.2508, 0.6267]], "relaxed_in": "r²SCAN", "starting_structure": "a guess, made by putting other elements into a known structure and scaling its cell"}, "ground_state": {"method": "r²SCAN", "program": "dft", "energy_above_hull_meV_per_atom": 42}, "notes_on_the_results": {"notes": ["No lower state came from starting with parallel spins."]}}